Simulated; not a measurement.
{"formula": "Ta3Nb4", "space_group": "I4/mmm", "property": "orbital make-up of the electronic states", "method": {"name": "r²SCAN, with Löwdin's projections of the states", "program": "our DFT code", "known_error": "In our tests on 61 crystals, our DFT code and VASP agreed within 0.05 eV on a centre and 1 point on a share nine times in ten, but another choice of orbitals often changes a share by 10 to 60% of itself, and typically moves a centre by 0.1 eV, or by 0.3 for an early metal's d and 0.7 for a metal's p."}, "notes": ["Our DFT code projects the states on free atoms' orbitals, made orthogonal by Löwdin's method, and our own script averages over energy, so counts and shares are approximate.", "A shell's centre is the mean energy of the middle 80% of its filled states, over all its element's atoms, and its marks are the means around their 10% and 90% points. Its count includes its share of the bonds, so a formally empty shell has one too.", "Energies are from the Fermi level, and states are counted down to −17 eV. A shell may have gaps between its marks, so its centre is a mean and needn't be a level. Weight in a distant band can pull a mark far out, and the centre too.", "Densities of states are of both spins, and are converged to about 5%, except beside narrow peaks and in dips. Those at the Fermi level are averaged over about 0.1 eV, so beside a steep edge they take in its tail.", "The rest of the states lies in shells that aren't named, such as most elements' outer s, or in no orbital, as between the atoms. Most metals' empty p shells aren't projected on, so their neighbours' counts and shares take in part of that weight.", "These states are calculated without spin–orbit coupling, which would split Ta 5d."], "values": {"filled_shells": {"Ta 5d": {"electrons_per_atom": 3.9, "centre_eV": -1.64, "lower_mark_eV": -3.4, "upper_mark_eV": -0.3}, "Nb 4d": {"electrons_per_atom": 4.3, "centre_eV": -1.68, "lower_mark_eV": -3.5, "upper_mark_eV": -0.3}}, "states_at_the_fermi_level_per_eV_per_atom": 1.3, "mean_states_per_eV_per_atom_in_ranges_from_the_fermi_level": {"−1.5 to 0 eV": 1.53, "−0.3 to 0 eV": 1.7, "0 to 0.3 eV": 1.16, "0 to 1.5 eV": 0.62}, "shares_at_the_fermi_level_percent": {"Nb 4d": 50, "Ta 5d": 35, "the rest": 15}, "states_at_the_fermi_level_per_eV_per_atom_of_its_element": {"Ta 5d": 1.07, "Nb 4d": 1.15}}, "structure": {"cell": {"a": 3.302, "c": 23.139}, "sites": [["Ta", "2a", 0, 0, 0], ["Ta", "4e", 0, 0, 0.1428], ["Nb", "4e", 0, 0, 0.2853], ["Nb", "4e", 0, 0, 0.4286]], "relaxed_in": "r²SCAN", "starting_structure": "a guess, made by putting other elements into another crystal's structure, and relaxing or resizing it with learned potentials"}, "ground_state": {"method": "r²SCAN", "program": "our DFT code", "energy_above_hull_meV_per_atom": 8, "magnetic_order": "none"}, "notes_on_the_results": {"notes": ["Within 1.5 eV of the Fermi level the density of states, per eV and atom and averaged over about 0.1 eV, is highest (2.05) at −1.45 eV. It stays above half of that from −1.73 to +0.28 eV, which reaches beyond those 1.5 eV. Within 1.5 eV of the Fermi level it is lowest (0.28) at +1.45 eV."]}, "run_times": {"this_property": ["Our DFT code, r²SCAN single point with density of states (7 atoms, 11×11×11 k-mesh, 20×20×20 k-mesh for the density of states): 24 s on 16 vCPUs (AMD EPYC)."]}}